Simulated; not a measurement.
{"formula": "SrThV2O8", "space_group": "I-4m2", "property": "elastic stiffness", "method": {"name": "r²SCAN, from the stresses under strains of about 1% with the atoms relaxed, at 0 K", "program": "dft", "known_error": "In our tests of r²SCAN on semiconductors and insulators without moments, the bulk modulus was typically 6% from the measured one (167 crystals), and the shear modulus 4%, mostly too high (57)."}, "notes": ["The constants are the independent ones, in Voigt's notation, with x along a and y in the plane of a and b.", "The first three moduli are a polycrystal's, as Hill's means of Reuss's and Voigt's bounds, and they give the sound speeds and the Debye temperature. The hydrostatic bulk modulus is a single crystal's, in the limit of zero pressure. The minimum conductivity is Cahill's estimate of what vibrations alone would carry in the same solid fully disordered, at high temperature, and isn't the crystal's.", "An elastically stable crystal can still have unstable vibrations.", "The values leave out spin–orbit coupling.", "The remaining notes are on the crystal's structure and ground state.", "In our tests on thirteen oxides of pentavalent V, the gap in r²SCAN was from 13% narrower than the measured one to 30% wider, and more often wider."], "caution": "Some of these results are doubtful; see the notes after them.", "values": {"bulk_modulus_GPa": 119, "shear_modulus_GPa": 38.5, "young_modulus_GPa": 104, "poisson_ratio": 0.35, "elastically_stable": true, "elastic_constants_GPa": {"C11": 209, "C12": 39.1, "C13": 72.8, "C33": 314, "C44": 36.7, "C66": 7.7}, "density_g_per_cm3": 5.12, "hydrostatic_bulk_modulus_GPa": 115, "bulk_modulus_bounds_GPa": [115, 122], "shear_modulus_bounds_GPa": [24.2, 52.7], "universal_anisotropy_index": 5.9, "bulk_over_shear_modulus": 3.09, "young_moduli_along_x_y_z_GPa": [190, 190, 272], "linear_compressibilities_along_x_y_z_per_TPa": [3.58, 3.58, 1.52], "longitudinal_sound_speed_km_per_s": 5.76, "transverse_sound_speed_km_per_s": 2.74, "mean_sound_speed_km_per_s": 3.08, "debye_temperature_K": 374, "minimum_lattice_thermal_conductivity_W_per_m_K": 1.0}, "structure": {"cell": {"a": 7.413, "c": 6.484}, "sites": [["Sr", "2a", 0, 0, 0], ["Th", "2c", 0, 0.5, 0.25], ["V", "2b", 0, 0, 0.5], ["V", "2d", 0, 0.5, 0.75], ["O", "8i", 0.1845, 0, 0.6593], ["O", "8i", 0.3277, 0, 0.0749]], "relaxed_in": "r²SCAN", "starting_structure": "a guess, made by putting other elements into another crystal's structure, and relaxing or resizing it with learned potentials"}, "ground_state": {"method": "r²SCAN", "program": "dft", "energy_above_hull_meV_per_atom": 0, "magnetic_order": "none"}, "notes_on_the_results": {"notes": ["The crystal is so anisotropic that its polycrystal's shear modulus, and what follows from that, is only a rough guide."]}, "run_times": {"this_property": ["r²SCAN relaxation in a fixed cell for the elastic constants, 4 runs (12 atoms, 5×5×5 k-mesh): from 15 s (3 steps) to 24 s (5 steps) on 16 vCPUs (Intel Xeon), summing to 78 s."]}}